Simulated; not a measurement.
{"formula": "CsOsF8", "space_group": "P4/nmm", "property": "phonon spectrum", "method": {"name": "harmonic phonons by finite displacements in r²SCAN", "program": "The DFT code for the forces and phonopy 4.13 for the interpolation, with our own scripts for the force constants and sums", "known_error": "In our tests of r²SCAN on magnetic insulators, mostly with a U, the highest optical frequency at Γ, without any longitudinal shift, was typically 1% from the measured one and at worst 35% (17 crystals), and the entropy, which lacks the spins' part, up to 22% too low (4)."}, "notes": ["The force constants are from frozen waves at 6 distinct wavevectors, on a superlattice that is at least 10 Å across.", "The LO–TO splitting is from Born charges and ε∞ found by perturbation theory with PBEsol+U, on the crystal as relaxed in PBEsol+U, with a U of 2.5 eV on Os, so the longitudinal modes and the highest frequency are less sure than the rest.", "The sums over the modes are given whether or not the crystal survives to each temperature, and leave out anharmonicity, thermal expansion and the spins' part.", "An instability between the calculated wavevectors could be missed, as could a weak one to a uniform strain.", "The Debye temperature is that of a Debye spectrum with the same mean frequency, and can lie far from the usual one, which rests on the sound waves.", "The dispersion's lines are in the reciprocal axes of the conventional cell, and run from Γ up to the wave that doubles the primitive cell. A point with * is interpolated, which is least sure for the lowest branches, and can make a real mode imaginary. At ζ = 0 the longitudinal modes have their shift for that direction.", "The values leave out spin–orbit coupling.", "The remaining notes are on the crystal's structure and ground state.", "The magnetic orders were compared without spin–orbit coupling, which is strong on Os, and can change which is lowest.", "r²SCAN can choose the wrong magnetic order, or give one to a crystal that really has none."], "caution": "Some of these results are doubtful; see the notes after them.", "structure": {"origin_choice": 2, "cell": {"a": 7.862, "c": 5.094}, "sites": [["Cs", "2a", 0.75, 0.25, 0], ["Os", "2c", 0.25, 0.25, 0.3839], ["F", "8i", 0.25, 0.0449, 0.5799], ["F", "8j", 0.1054, 0.1054, 0.1823]], "relaxed_in": "r²SCAN", "starting_structure": "a guess, made by putting other elements into another crystal's structure, and relaxing or resizing it with learned potentials"}, "values": {"has_imaginary_modes": null, "highest_frequency_cm-1": 660, "optical_frequencies_at_gamma_cm-1": [15, 15, 16, 16, 32, 38, 38, 40, 49, 70, 70, 76, 76, 79, 79, 123, 126, 129, 130, 246, 248, 321, 321, 338, 338, 339, 339, 352, 352, 359, 359, 396, 396, 396, 396, 403, 403, 426, 441, 444, 463, 499, 505, 510, 518, 528, 528, 529, 529, 582, 582, 610, 610, 627, 627, 660, 660], "frequencies_at_zone_boundary_cm-1": {"M": [10, 10, 19, 19, 28, 28, 39, 39, 52, 52, 53, 53, 58, 58, 75, 75, 80, 80, 127, 127, 129, 129, 247, 247, 321, 321, 339, 339, 339, 339, 352, 352, 364, 364, 396, 396, 396, 396, 403, 403, 436, 436, 448, 448, 502, 502, 512, 512, 528, 528, 530, 530, 582, 582, 608, 608, 649, 649, 660, 660], "X": [15, 15, 17, 17, 24, 24, 26, 26, 43, 43, 53, 53, 69, 69, 74, 74, 79, 79, 127, 127, 128, 128, 247, 247, 321, 321, 339, 339, 339, 339, 355, 355, 361, 361, 396, 396, 396, 396, 403, 403, 434, 434, 451, 451, 501, 501, 513, 513, 529, 529, 529, 529, 582, 582, 619, 619, 639, 639, 660, 660], "Z": [28, 28, 29, 29, 37, 37, 40, 44, 45, 49, 49, 60, 70, 70, 72, 72, 74, 74, 122, 125, 128, 129, 246, 248, 336, 336, 336, 337, 337, 340, 351, 351, 357, 357, 398, 398, 400, 401, 402, 402, 431, 432, 441, 452, 498, 506, 513, 516, 528, 528, 538, 538, 593, 608, 608, 614, 614, 624, 659, 659], "R": [28, 28, 29, 29, 36, 36, 40, 40, 43, 43, 62, 62, 67, 67, 67, 67, 77, 77, 125, 125, 127, 127, 247, 247, 336, 336, 336, 336, 337, 337, 354, 354, 355, 355, 399, 399, 400, 400, 403, 403, 432, 432, 447, 447, 501, 501, 513, 513, 534, 534, 535, 535, 600, 600, 611, 611, 616, 616, 659, 659], "A": [29, 29, 29, 29, 32, 32, 33, 33, 53, 53, 55, 55, 67, 67, 70, 70, 77, 77, 125, 125, 127, 127, 247, 247, 336, 336, 336, 336, 336, 336, 351, 351, 358, 358, 399, 399, 400, 400, 407, 407, 431, 431, 447, 447, 501, 501, 513, 513, 530, 530, 542, 542, 599, 599, 606, 606, 619, 619, 659, 659]}, "dispersion_cm-1": {"(ζ, 0, 0)": {"ζ = 0": [0, 0, 0, 15, 15, 16, 23, 32, 38, 38, 40, 49, 70, 71, 76, 76, 79, 94, 123, 126, 129, 130, 246, 248, 321, 321, 338, 338, 339, 339, 352, 359, 359, 362, 396, 396, 396, 397, 403, 403, 426, 441, 444, 463, 499, 505, 510, 518, 528, 528, 529, 529, 582, 582, 610, 627, 627, 645, 660, 660], "ζ = 1/4*": [11, 12, 15, 16, 18, 19, 29, 32, 34, 41, 45, 50, 69, 70, 72, 78, 79, 88, 124, 127, 129, 129, 246, 248, 321, 321, 339, 339, 339, 339, 353, 358, 360, 362, 396, 396, 396, 396, 403, 403, 429, 439, 446, 459, 499, 503, 511, 516, 528, 528, 529, 529, 582, 582, 613, 625, 632, 644, 660, 660], "ζ = 1/2": [15, 15, 17, 17, 24, 24, 26, 26, 43, 43, 53, 53, 69, 69, 74, 74, 79, 79, 127, 127, 128, 128, 247, 247, 321, 321, 339, 339, 339, 339, 355, 355, 361, 361, 396, 396, 396, 396, 403, 403, 434, 434, 451, 451, 501, 501, 513, 513, 529, 529, 529, 529, 582, 582, 619, 619, 639, 639, 660, 660]}, "(ζ, ζ, 0)": {"ζ = 0": [0, 0, 0, 15, 15, 16, 23, 32, 38, 38, 40, 49, 70, 71, 76, 76, 79, 94, 123, 126, 129, 130, 246, 248, 321, 321, 338, 338, 339, 339, 352, 359, 359, 362, 396, 396, 396, 397, 403, 403, 426, 441, 444, 463, 499, 505, 510, 518, 528, 528, 529, 529, 582, 582, 610, 627, 627, 645, 660, 660], "ζ = 1/4*": [12, 13, 17, 18, 20, 27, 30, 37, 41, 42, 44, 49, 66, 67, 75, 76, 76, 88, 125, 128, 128, 129, 246, 247, 321, 321, 339, 339, 339, 339, 352, 356, 361, 363, 396, 396, 396, 396, 403, 403, 431, 438, 446, 456, 500, 503, 511, 515, 528, 529, 529, 529, 582, 582, 609, 619, 638, 647, 660, 660], "ζ = 1/2": [10, 10, 19, 19, 28, 28, 39, 39, 52, 52, 53, 53, 58, 58, 75, 75, 80, 80, 127, 127, 129, 129, 247, 247, 321, 321, 339, 339, 339, 339, 352, 352, 364, 364, 396, 396, 396, 396, 403, 403, 436, 436, 448, 448, 502, 502, 512, 512, 528, 528, 530, 530, 582, 582, 608, 608, 649, 649, 660, 660]}, "(0, 0, ζ)": {"ζ = 0": [0, 0, 0, 15, 15, 16, 16, 32, 38, 38, 40, 67, 70, 71, 76, 76, 79, 79, 123, 126, 129, 130, 246, 248, 321, 335, 338, 338, 339, 339, 352, 352, 359, 359, 396, 396, 396, 396, 403, 403, 426, 441, 444, 463, 499, 505, 510, 518, 528, 528, 529, 529, 582, 610, 610, 621, 627, 627, 660, 660], "ζ = 1/4*": [18, 18, 22, 22, 28, 30, 30, 36, 43, 43, 43, 65, 71, 71, 74, 74, 77, 77, 122, 126, 129, 129, 246, 248, 329, 337, 337, 337, 338, 338, 352, 352, 358, 358, 396, 396, 399, 399, 402, 402, 428, 437, 443, 457, 499, 505, 511, 518, 527, 527, 534, 534, 588, 609, 609, 621, 621, 622, 659, 660], "ζ = 1/2": [28, 28, 29, 29, 37, 37, 40, 44, 45, 49, 49, 60, 70, 70, 72, 72, 74, 74, 122, 125, 128, 129, 246, 248, 336, 336, 336, 337, 337, 340, 351, 351, 357, 357, 398, 398, 400, 401, 402, 402, 431, 432, 441, 452, 498, 506, 513, 516, 528, 528, 538, 538, 593, 608, 608, 614, 614, 624, 659, 659]}}, "density_of_states": {"bin_width_cm-1": 40, "percent_of_modes": [13, 17, 0, 7, 0, 0, 3, 0, 16, 6, 8, 3, 7, 7, 3, 7, 4]}, "mean_frequency_cm-1": 310, "mean_frequency_by_element_cm-1": {"Cs": 58, "Os": 210, "F": 354}, "debye_temperature_of_the_mean_frequency_K": 594, "widest_gap_cm-1": 116, "branch_groups": [{"branches": 18, "range_cm-1": [0, 94], "kinetic_energy_percent": {"F": 48, "Cs": 33, "Os": 19}}, {"branches": 4, "range_cm-1": [122, 130], "kinetic_energy_percent": {"F": 99}}, {"branches": 2, "range_cm-1": [246, 248], "kinetic_energy_percent": {"F": 100}}, {"branches": 6, "range_cm-1": [321, 340], "kinetic_energy_percent": {"F": 89, "Os": 11}}, {"branches": 4, "range_cm-1": [351, 364], "kinetic_energy_percent": {"F": 72, "Os": 28}}, {"branches": 6, "range_cm-1": [395, 407], "kinetic_energy_percent": {"F": 100}}, {"branches": 4, "range_cm-1": [426, 463], "kinetic_energy_percent": {"F": 100}}, {"branches": 4, "range_cm-1": [498, 518], "kinetic_energy_percent": {"F": 100}}, {"branches": 4, "range_cm-1": [527, 542], "kinetic_energy_percent": {"F": 100}}, {"branches": 6, "range_cm-1": [582, 649], "kinetic_energy_percent": {"F": 86, "Os": 14}}, {"branches": 2, "range_cm-1": [659, 660], "kinetic_energy_percent": {"F": 100}}], "zero_point_energy_meV_per_atom": 57.6, "vibrational_free_energy_meV_per_atom": {"50 K": 56, "100 K": 51, "200 K": 33, "298 K": 7, "600 K": -109, "1000 K": -319}, "vibrational_entropy_J_per_K_mol_atoms": {"50 K": 6.9, "100 K": 12.7, "200 K": 21.6, "298 K": 28.8, "600 K": 44.1, "1000 K": 56.3}, "isochoric_heat_capacity_J_per_K_mol_atoms": {"50 K": 7.0, "100 K": 10.0, "200 K": 16.2, "298 K": 19.8, "600 K": 23.4, "1000 K": 24.4}, "isochoric_specific_heat_at_298_K_J_per_g_K": 0.416, "mean_on_site_force_constant_N_per_m": {"Cs": 29, "Os": 997, "F": 183}, "rms_displacement_along_one_axis_at_298_K_Å": null, "rms_displacement_along_one_axis_at_0_K_Å": null, "rms_displacement_by_axis_at_298_K_Å": null}, "ground_state": {"method": "r²SCAN", "program": "dft", "energy_above_hull_meV_per_atom": 0, "magnetic_order": "antiferromagnetic"}, "notes_on_the_results": {"notes": ["The mode of 10 cm⁻¹ at M is within the calculation's noise of zero, and so might be imaginary.", "The optical frequencies at Γ are without the shift of the longitudinal modes, which takes none above the highest.", "The zone's boundary is listed only where a wave doubles the cell. The softest mode there has 80% of its kinetic energy on F and 18% on Os. F moves furthest.", "A mode at Γ or on the zone's boundary is too soft, beside the calculation's noise, to be sure of its frequency or that it's real, so the displacements are unsettled and may be far off, and the sums at 50 to 200 K are less sure than the rest.", "The forces are those of its calculated antiferromagnetic order at 0 K.", "The remaining notes are on the crystal's structure and ground state.", "Without a U, the gap in r²SCAN of a compound with moments on an open d shell can be several times too narrow."]}, "run_times": {"this_property": ["r²SCAN single point, 47 runs (spin-polarised): from 24 s (40 atoms, 32 k-points) to 2.3 min (80 atoms, 16 k-points) on 16 vCPUs, summing to 40 min.", "PBEsol+U single point, 2 runs (40 atoms, 3×3×3 k-mesh, spin-polarised): 25 to 26 s each on 4 vCPUs (Intel Xeon).", "PBEsol+U single point (40 atoms, 64 k-points, spin-polarised): 35 s on 16 vCPUs (Intel Xeon).", "PBEsol+U search for the lowest filling of the orbitals (40 atoms, 4 k-points, spin-polarised, light settings): 14 s on 4 vCPUs (Intel Xeon).", "PBEsol+U relaxation (40 atoms, 3×3×3 k-mesh, spin-polarised, 7 steps): 25 s on 16 vCPUs (Intel Xeon).", "PBEsol+U single point with band energies, 2 runs (40 atoms, 64 k-points, spin-polarised): 50 s (bands at 14 k-points) and 64 s (bands at 29 k-points) on 16 vCPUs (Intel Xeon).", "PBEsol+U DFPT permittivity and Born charges with their ground state (40 atoms, 36 k-points, further k-points of its own for the field's response, spin-polarised): 84 s on 16 vCPUs (Intel Xeon).", "phonopy, phonon spectrum and thermal properties from given force constants (20 atoms): 4 s on 4 vCPUs (AMD EPYC).", "phonopy, phonon density of states from given force constants (20 atoms): 2 s on 4 vCPUs (AMD EPYC).", "phonopy, phonon dispersion from given force constants (20 atoms): 2 s on 4 vCPUs (AMD EPYC).", "Together these used 12 vCPU-hours."]}}